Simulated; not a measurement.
{"property": "nucleation of a metal on a surface: a small cluster, flat against heaped", "metal": "Ta", "atoms": 4, "substrate": "bare ZrN(100)", "series": ["Ta clusters on bare ZrN(100), by the number of atoms", "Clusters of 4 atoms on bare ZrN(100), by the metal", "Clusters of 4 Ta atoms, by the substrate"], "slab": "The slab was cut from the bulk crystal, with 4 atomic layers. The lowest 2 are held at the bulk's places. Its cell has 104 atoms. ", "method": "Plane-wave PAW DFT, with a dipole correction, a 3×3 k-mesh and 0.15 eV of Gaussian smearing, from which the energies are extrapolated to none. r²SCAN+rVV10 (cutoff 510 eV) chose the structures. RPBE (510 eV) and PBEsol (510 eV) relaxed those again wherever they give a value, with no wider search. All are on r²SCAN+rVV10's lattice. In the DFT code each final energy had a search for lower electronic states with collinear spins, which doesn't try every magnetic order. There is no spin–orbit, zero-point or thermal term, and no vibrations were calculated. The free atom is in each method's lowest state, which needn't be the real atom's.", "search": "The learned potentials PET-MAD-S v1.6.0 and PET-OMat-S v1.0.0 (with D3) and a third one relaxed 466 random, grown and altered starts, and any that split or came within 4.3 Å of its periodic image was dropped. r²SCAN+rVV10 at 450 eV on a 2×2 k-mesh shifted off Γ began to relax 12 of their low structures, and went on with 3, of which 2 had the full settings. A potential also chose some of the relaxations' steps, but every structure here ends on DFT's own forces (at most 0.06 eV/Å, or 0.08 in the other relaxed methods).", "definitions": "A cluster is heaped if an atom sits on top of others, or stands over 1.2 Å above one and clearly further from the slab, so an upright one counts. Any other is called flat, and can be tilted, puckered or even three-dimensional. Either may be a saddle. One under which a bond of the slab has parted counts apart, as reacted. Reactions, alloying and defects weren't searched for. But for their difference, the energies are of the lower of flat and heaped, and a positive binding is a gain.", "known_errors": "This method missed our own marks against measurements. In r²SCAN+rVV10, dimers' binding on metals had a median error of 47% (0.09 eV; always guessing the measured median gives 34%), too strong in 6 of 14, with the right sign in 10 of 11 changes over 0.1 eV. Lone atoms' binding, nearly all on metals, had a median error of 26% (0.53 eV; always guessing the measured median gives 15%), too strong in 21 of 26, with the right sign in 48 of 62 changes over 0.1 eV. Whether the flat cluster of six is the lower gave the observed wetting in 50 of 59 pairs, and wrongly said 'wets' in 9 and 'does not wet' in 0, while guessing that metals alone are wetted gets 50. No nitride, silica or passivated face was among these. A search of twice the effort from another seed, on 25 random pairs of this sort, ended over 0.1 eV lower for 8 of 129 structures and as much higher for 1 (by at most 1.2 eV, or 11% of that one's binding against free atoms). It found 6 forms that the first hadn't, and missed 3. With a denser mesh (and a metal one layer thicker) or a wider sheet, the binding per atom of 12 clusters of four against free atoms moved by at most 0.09 eV (2%). Heaped less flat moved by at most 0.11 eV (10% of its mean size), but for one case whose new search missed the lowest heap, by 2.0 eV.", "doubts": ["Some of these results are doubtful; see the notes after them."], "energies_eV": {"heaped less flat, for the whole cluster (positive if flat is lower)": {"r²SCAN+rVV10": 3.04, "RPBE": 2.29, "PBEsol": 3.21}, "binding per atom, against lone adatoms": {"r²SCAN+rVV10": 1.75, "RPBE": 1.75, "PBEsol": 1.92}, "binding of the last atom, against a lone adatom": {"r²SCAN+rVV10": 3.3, "RPBE": 3.3, "PBEsol": 3.63}, "energy per atom over the bulk metal": {"r²SCAN+rVV10": 1.74, "RPBE": 1.75, "PBEsol": 1.73}, "binding per atom, against free atoms": {"r²SCAN+rVV10": 6.56, "RPBE": 5.73, "PBEsol": 7.21}, "binding against two clusters, of 2 and 2 atoms": {"r²SCAN+rVV10": 2.94, "RPBE": 2.68, "PBEsol": 2.94}}, "agreement_on_the_sign": {"heaped less flat, for the whole cluster (positive if flat is lower)": "all 3 methods agree", "binding per atom, against lone adatoms": "all 3 methods agree"}, "structures_in_r²SCAN+rVV10": {"surface_cell_ang": [[11.67, 0.0], [0.0, 11.67]], "flat": {"shape": "planar", "raised_atoms": 0, "distances_between_neighbours_ang": [2.64, 2.64, 2.64, 2.64, 3.23], "each_atom's_nearest_in_the_slab_ang": ["N 2.04", "N 2.14", "N 2.14", "N 2.04"], "heights_over_the_clean_slab's_highest_atom_but_H_ang": [1.89, 2.0, 2.0, 1.89], "largest_move_of_a_slab_atom_but_H_ang": 0.15, "bader_charge_e": 0.11, "atoms'_Hirshfeld_moments_muB": [0.5, 0.7, 0.7, 0.5], "moment_of_the_cell_muB": 3.4, "work_function_eV": 3.38, "binding_within_the_cluster_lifted_off_and_frozen_eV": 12.46, "binding_of_that_frozen_cluster_to_the_slab_eV": 13.79, "distance_to_its_periodic_image_ang": 7.6, "atoms_from_its_middle_ang": ["Ta -0.41 2.04 -0.05", "Ta -1.58 -0.32 0.05", "Ta 1.58 0.32 0.05", "Ta 0.41 -2.04 -0.05"], "nearest_slab_atoms_ang": ["N -0.46 2.27 -2.08", "N 0.46 -2.27 -2.08", "N -2.24 -0.45 -1.98", "N 2.24 0.45 -1.98", "Zr 0.00 0.00 -2.16", "Zr 2.77 -1.84 -1.97", "Zr -2.77 1.84 -1.97", "Zr 1.84 2.77 -1.97", "Zr -1.84 -2.77 -1.97", "Zr -0.92 4.53 -2.01", "Zr 0.92 -4.53 -2.01"]}, "heaped": {"shape": "three-dimensional", "raised_atoms": 1, "distances_between_neighbours_ang": [2.44, 2.65, 2.66, 2.67, 2.72, 2.72], "each_atom's_nearest_in_the_slab_ang": ["Zr 4.61", "N 2.08", "Zr 2.84", "N 2.08"], "heights_over_the_clean_slab's_highest_atom_but_H_ang": [4.36, 2.01, 2.77, 2.01], "largest_move_of_a_slab_atom_but_H_ang": 0.16, "bader_charge_e": -0.21, "atoms'_Hirshfeld_moments_muB": [1.3, 0.6, 0.2, 0.6], "moment_of_the_cell_muB": 3.1, "work_function_eV": 3.32, "binding_within_the_cluster_lifted_off_and_frozen_eV": 15.31, "binding_of_that_frozen_cluster_to_the_slab_eV": 7.9, "distance_to_its_periodic_image_ang": 9.2, "atoms_from_its_middle_ang": ["Ta 0.17 0.26 1.57", "Ta -0.76 1.26 -0.78", "Ta -0.86 -1.28 -0.02", "Ta 1.45 -0.23 -0.78"], "nearest_slab_atoms_ang": ["N -1.01 1.42 -2.84", "N 1.70 -0.39 -2.84", "Zr -0.60 -0.91 -2.82", "Zr 1.33 1.97 -2.83", "Zr 2.16 -2.67 -2.82", "Zr -3.29 0.95 -2.81", "Zr -1.45 3.71 -2.84", "Zr 4.00 0.09 -2.84"]}}, "lone_adatom": {"binding_against_the_free_atom_eV": {"r²SCAN+rVV10": 4.81, "RPBE": 3.98, "PBEsol": 5.29}, "in_r²SCAN+rVV10": {"each_atom's_nearest_in_the_slab_ang": ["N 1.95"], "heights_over_the_clean_slab's_highest_atom_but_H_ang": [1.81], "largest_move_of_a_slab_atom_but_H_ang": 0.13, "bader_charge_e": -0.22, "atoms'_Hirshfeld_moments_muB": [0.0], "moment_of_the_cell_muB": 0.0, "work_function_eV": 2.49}}, "free_atom's_unpaired_electrons": {"r²SCAN+rVV10": 3.0, "RPBE": 3.0, "PBEsol": 3.0}, "bulk_metal_cohesive_energy_eV": {"r²SCAN+rVV10": 8.3, "RPBE": 7.48, "PBEsol": 8.93}, "clean_slab_in_r²SCAN+rVV10": {"work_function_eV": 2.29}, "other_runs": "Those of the lone adatom, the clean slab and the other references are in this pair's record of two atoms, and each smaller cluster's in its own.", "notes_on_the_results": {"doubts": ["The program questioned the state or energy of the heaped cluster in r²SCAN+rVV10 (density_in_vacuum), the heaped cluster in RPBE (density_in_vacuum) and the heaped cluster in PBEsol (density_in_vacuum)."]}, "run_times": ["relaxations with a learned potential, and not DFT, 5 runs (108 atoms): 1 to 9 s each on one shared H100.", "search for a cluster's structures on the learned potential PET-MAD-S v1.6.0 (108 atoms): 426 s on 8 vCPUs (Intel Xeon).", "search for a cluster's structures on the learned potential PET-OMat-S v1.0.0 (108 atoms): 369 s on 8 vCPUs (AMD EPYC).", "r²SCAN+rVV10 points of a first look at a cluster, in the DFT code, 6 runs (108 atoms): 119 to 424 s each on 8 vCPUs (AMD EPYC, AMD EPYC 9755, Intel Xeon).", "r²SCAN+rVV10 points of a first look at a cluster (first steps chosen on PET-MAD-S v1.6.0, corrected to them), in the DFT code, 3 runs (108 atoms): 150 to 541 s each on 8 vCPUs (AMD EPYC, Intel Xeon).", "r²SCAN+rVV10 points of a first look at a cluster (first steps chosen on PET-OMat-S v1.0.0, corrected to them), in the DFT code, 3 runs (108 atoms): 150 to 208 s each on 8 vCPUs (AMD EPYC, AMD EPYC 9755).", "r²SCAN+rVV10 points that relax a cluster (first steps chosen on PET-MAD-S v1.6.0, corrected to them), in the DFT code (108 atoms): 225 s on 8 vCPUs (AMD EPYC 9755).", "r²SCAN+rVV10 points that relax a cluster, in the DFT code (108 atoms): 1,898 s on 8 vCPUs (Intel Xeon).", "r²SCAN+rVV10 points that relax a cluster, with the search for lower states (first steps chosen on PET-MAD-S v1.6.0, corrected to them), in the DFT code (108 atoms): 12,234 s on 32 vCPUs (Intel Xeon).", "r²SCAN+rVV10 points that relax a cluster, with the search for lower states, in the DFT code (108 atoms): 5,008 s on 32 vCPUs (AMD EPYC).", "RPBE points that relax a cluster, with the search for lower states (first steps chosen on PET-MAD-S v1.6.0, corrected to them), in the DFT code (108 atoms): 1,454 s on 32 vCPUs (Intel Xeon).", "PBEsol points that relax a cluster, with the search for lower states (first steps chosen on PET-MAD-S v1.6.0, corrected to them), in the DFT code (108 atoms): 869 s on 32 vCPUs (AMD EPYC).", "r²SCAN+rVV10 single points of a cluster lifted off its slab, with the search for lower states, in the DFT code, 2 runs (4 atoms): 206 to 304 s each on 8 vCPUs (AMD EPYC).", "RPBE points that relax a cluster, with the search for lower states, in the DFT code (108 atoms): 1,916 s on 32 vCPUs (Intel Xeon).", "PBEsol points that relax a cluster, with the search for lower states, in the DFT code (108 atoms): 616 s on 32 vCPUs (AMD EPYC)."]}